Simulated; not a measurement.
{"series": "Wet etching by HO₂⁻, as an oxidant, with 3 further water molecules: Ge–GeH₃, with H or OH on the centre", "what_changes": "the number of OH groups on the centre", "about": "These values are gathered from the members' own records, and the series may have further members that aren't given here. A pair of members is compared in the methods that have both. The methods disagree on it if two put it in opposite orders, each by more than any stated margin, and it's otherwise too close to tell if one is within that margin. Signs are counted likewise. A percentage is null where the mean size is within the margin. Agreement between methods doesn't show that they're right.", "quantities": [{"quantity": "the free-energy barrier at 25 °C, in kJ/mol, as the largest rise from the separate reactants, their complex or an intermediate", "methods_and_checks": ["Each cluster is a free molecule, whose name gives the bond that breaks after a dash, or as atoms 1 and 2 of its SMILES, and one step's rate isn't a film's etch rate. The functionals' values are def2-TZVPD single points by PySCF 2.15.1, in SMD water unless another continuum is named, on B3LYP-D4's structures, which a learned potential proposed, and with B3LYP-D4's vibrations. Any CCSD(T) is Psi4 1.11's DLPNO, with MP2's correction to the basis limit and ωB97M-V's solvation. The separate reactants are the cluster alone, and the etchant with its waters, each at 1 mol/L but for water, which is pure. Every method's barrier is along the path whose top is the lowest found by ωB97M-V, though it may start from a minimum beside that path, and every method's highest free energy is on that same path, which needn't be the lowest by the other methods. These calculations missed their check against measurements. ωB97M-V's barriers are 13 kJ/mol (17%) off on average for molecules in water, and order 49 of 53 clearly different pairs rightly, but its differences are about as far off as the measured ones are large. Against films' etch rates it's 27 kJ/mol (30%) off for Si, Ge and their compounds, and 44 (54%) too low for metals' oxides. It orders only 24 of 35 clear pairs of films rightly, and wrongly makes nitride faster than silica in dilute HF, and Ge slower than Si in H₂O₂.", "In our oxidations by peroxides, ωB97M-V is on average 14 kJ/mol (about 12% of the barrier) above CCSD(T) at 100 highest saddles whose O–O is over 1.7 Å, by up to 49, but on average level with it at 292 shorter ones. So a barrier with a long O–O is probably too high, and its choice between two mechanisms with unlike O–O lengths is unreliable.", "The products' complex is the lowest oxidised form that was found, which may lie further steps beyond the last saddle."], "members": [{"member": "GeH₃–GeH₃", "note": "Oxidation in one step.", "ωB97M-V": 136.0, "PBE0-D3(BJ)": 123.7, "r²SCAN-D4": 92.9, "LC-ωPBE-D3(BJ)": 165.9, "ωB97M-V in C-PCM": 126.9}, {"member": "GeH₂(OH)–GeH₃", "note": "Oxidation in one step.", "ωB97M-V": 99.4, "PBE0-D3(BJ)": 84.7, "r²SCAN-D4": 52.3, "LC-ωPBE-D3(BJ)": 127.6, "ωB97M-V in C-PCM": 82.0}, {"member": "GeH(OH)₂–GeH₃", "note": "Oxidation in several steps.", "ωB97M-V": 97.0, "PBE0-D3(BJ)": 84.1, "r²SCAN-D4": 46.6, "LC-ωPBE-D3(BJ)": 127.6, "ωB97M-V in C-PCM": 80.8}, {"member": "Ge(OH)₃–GeH₃", "note": "Oxidation in several steps.", "ωB97M-V": 87.9, "PBE0-D3(BJ)": 72.3, "r²SCAN-D4": 35.0, "LC-ωPBE-D3(BJ)": 117.2, "ωB97M-V in C-PCM": 71.3}], "agreement": {"margin": 4.0, "all methods": {"on_each_member's_sign": {"agree": 4, "disagree": 0}, "on_each_pair's_order": {"agree": 5, "disagree": 0, "too_close_to_tell": 1}}, "PBE0-D3(BJ) against ωB97M-V": {"on_each_member's_sign": {"agree": 4, "disagree": 0}, "on_each_pair's_order": {"agree": 5, "disagree": 0, "too_close_to_tell": 1}, "mean_difference": -13.9, "mean_absolute_difference_as_percent_of_the_mean_size": 13.2, "mean_absolute_difference_in_changes_between_members_as_percent_of_their_mean_size": 8.0}, "r²SCAN-D4 against ωB97M-V": {"on_each_member's_sign": {"agree": 4, "disagree": 0}, "on_each_pair's_order": {"agree": 5, "disagree": 0, "too_close_to_tell": 1}, "mean_difference": -48.4, "mean_absolute_difference_as_percent_of_the_mean_size": 46.0, "mean_absolute_difference_in_changes_between_members_as_percent_of_their_mean_size": 22.3}, "LC-ωPBE-D3(BJ) against ωB97M-V": {"on_each_member's_sign": {"agree": 4, "disagree": 0}, "on_each_pair's_order": {"agree": 5, "disagree": 0, "too_close_to_tell": 1}, "mean_difference": 29.5, "mean_absolute_difference_as_percent_of_the_mean_size": 28.1, "mean_absolute_difference_in_changes_between_members_as_percent_of_their_mean_size": 5.3}, "ωB97M-V in C-PCM against ωB97M-V": {"on_each_member's_sign": {"agree": 4, "disagree": 0}, "on_each_pair's_order": {"agree": 5, "disagree": 0, "too_close_to_tell": 1}, "mean_difference": -14.8, "mean_absolute_difference_as_percent_of_the_mean_size": 14.1, "mean_absolute_difference_in_changes_between_members_as_percent_of_their_mean_size": 17.2}}}, {"quantity": "the path's highest free energy above the separate reactants at 25 °C, in kJ/mol", "methods_and_checks": ["Each cluster is a free molecule, whose name gives the bond that breaks after a dash, or as atoms 1 and 2 of its SMILES, and one step's rate isn't a film's etch rate. The functionals' values are def2-TZVPD single points by PySCF 2.15.1, in SMD water unless another continuum is named, on B3LYP-D4's structures, which a learned potential proposed, and with B3LYP-D4's vibrations. Any CCSD(T) is Psi4 1.11's DLPNO, with MP2's correction to the basis limit and ωB97M-V's solvation. The separate reactants are the cluster alone, and the etchant with its waters, each at 1 mol/L but for water, which is pure. Every method's barrier is along the path whose top is the lowest found by ωB97M-V, though it may start from a minimum beside that path, and every method's highest free energy is on that same path, which needn't be the lowest by the other methods. These calculations missed their check against measurements. ωB97M-V's barriers are 13 kJ/mol (17%) off on average for molecules in water, and order 49 of 53 clearly different pairs rightly, but its differences are about as far off as the measured ones are large. Against films' etch rates it's 27 kJ/mol (30%) off for Si, Ge and their compounds, and 44 (54%) too low for metals' oxides. It orders only 24 of 35 clear pairs of films rightly, and wrongly makes nitride faster than silica in dilute HF, and Ge slower than Si in H₂O₂.", "In our oxidations by peroxides, ωB97M-V is on average 14 kJ/mol (about 12% of the barrier) above CCSD(T) at 100 highest saddles whose O–O is over 1.7 Å, by up to 49, but on average level with it at 292 shorter ones. So a barrier with a long O–O is probably too high, and its choice between two mechanisms with unlike O–O lengths is unreliable.", "The products' complex is the lowest oxidised form that was found, which may lie further steps beyond the last saddle."], "members": [{"member": "GeH₃–GeH₃", "ωB97M-V": 136.0, "PBE0-D3(BJ)": 123.7, "r²SCAN-D4": 92.9, "LC-ωPBE-D3(BJ)": 165.9, "ωB97M-V in C-PCM": 126.9}, {"member": "GeH₂(OH)–GeH₃", "ωB97M-V": 99.4, "PBE0-D3(BJ)": 84.7, "r²SCAN-D4": 52.3, "LC-ωPBE-D3(BJ)": 127.6, "ωB97M-V in C-PCM": 82.0}, {"member": "GeH(OH)₂–GeH₃", "ωB97M-V": 97.0, "PBE0-D3(BJ)": 84.1, "r²SCAN-D4": 46.6, "LC-ωPBE-D3(BJ)": 127.6, "ωB97M-V in C-PCM": 80.8}, {"member": "Ge(OH)₃–GeH₃", "ωB97M-V": 87.9, "PBE0-D3(BJ)": 72.3, "r²SCAN-D4": 35.0, "LC-ωPBE-D3(BJ)": 117.2, "ωB97M-V in C-PCM": 71.3}], "agreement": {"margin": 4.0, "all methods": {"on_each_member's_sign": {"agree": 4, "disagree": 0}, "on_each_pair's_order": {"agree": 5, "disagree": 0, "too_close_to_tell": 1}}, "PBE0-D3(BJ) against ωB97M-V": {"on_each_member's_sign": {"agree": 4, "disagree": 0}, "on_each_pair's_order": {"agree": 5, "disagree": 0, "too_close_to_tell": 1}, "mean_difference": -13.9, "mean_absolute_difference_as_percent_of_the_mean_size": 13.2, "mean_absolute_difference_in_changes_between_members_as_percent_of_their_mean_size": 8.0}, "r²SCAN-D4 against ωB97M-V": {"on_each_member's_sign": {"agree": 4, "disagree": 0}, "on_each_pair's_order": {"agree": 5, "disagree": 0, "too_close_to_tell": 1}, "mean_difference": -48.4, "mean_absolute_difference_as_percent_of_the_mean_size": 46.0, "mean_absolute_difference_in_changes_between_members_as_percent_of_their_mean_size": 22.3}, "LC-ωPBE-D3(BJ) against ωB97M-V": {"on_each_member's_sign": {"agree": 4, "disagree": 0}, "on_each_pair's_order": {"agree": 5, "disagree": 0, "too_close_to_tell": 1}, "mean_difference": 29.5, "mean_absolute_difference_as_percent_of_the_mean_size": 28.1, "mean_absolute_difference_in_changes_between_members_as_percent_of_their_mean_size": 5.3}, "ωB97M-V in C-PCM against ωB97M-V": {"on_each_member's_sign": {"agree": 4, "disagree": 0}, "on_each_pair's_order": {"agree": 5, "disagree": 0, "too_close_to_tell": 1}, "mean_difference": -14.8, "mean_absolute_difference_as_percent_of_the_mean_size": 14.1, "mean_absolute_difference_in_changes_between_members_as_percent_of_their_mean_size": 17.2}}}]}